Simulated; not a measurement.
{"formula": "K3YAs2O6", "space_group": "P-3m1", "property": "band gap", "method": {"name": "HSE06, without phonons or spin–orbit coupling, but for the values that name the coupling", "program": "dft", "known_error": "In our tests on crystals other than halides to which it gave 4 to 6 eV, HSE06 missed 14 measured band gaps by 0.4 eV on average, nearly always too narrow, and 28 edges of absorption by as much, either way."}, "structure": {"cell": {"a": 5.848, "c": 7.011}, "sites": [["K", "1a", 0, 0, 0], ["K", "2d", "1/3", "2/3", 0.336], ["Y", "1b", 0, 0, 0.5], ["As", "2d", "1/3", "2/3", 0.8049], ["O", "6i", 0.1789, 0.8211, 0.69]], "relaxed_in": "r²SCAN", "starting_structure": "a guess, made by putting other elements into another crystal's structure, and relaxing or resizing it with learned potentials"}, "values": {"band_gap_eV": 4.74, "gap_type": "indirect", "valence_top_at": "Γ", "conduction_bottom_at": "K", "least_direct_gap_eV": 5.11, "least_direct_gap_at": "Γ", "band_gap_with_spin_orbit_eV": 4.74}, "ground_state": {"method": "r²SCAN", "program": "dft", "energy_above_hull_meV_per_atom": 0, "band_gap_eV": 3.98, "magnetic_order": "none"}, "notes_on_the_results": {"notes": ["Spin–orbit coupling doesn't change the gap in r²SCAN on this structure, and so is taken not to change HSE06's."]}, "run_times": {"this_property": ["HSE06 single point with band energies (12 atoms, 36 k-points, bands at 4 k-points): 20 s on 16 vCPUs (Intel Xeon).", "r²SCAN+SOC single point with band energies (12 atoms, 4×4×4 k-mesh, with a search for the band edges over many further k-points): 9 s on 16 vCPUs (Intel Xeon).", "Together these used 7.7 vCPU-minutes.", "Of these, the runs added for a study of the band edges with spin–orbit coupling (methods run: r²SCAN+SOC) used 2.4 vCPU-minutes.", "A calculation may also rest on runs that weren't added for it."]}}